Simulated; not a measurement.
{"property": "local vibrational modes of a defect", "host": "monoclinic HfO₂", "formula": "HfO2", "defect": "Sn on a site of Hf paired with an interstitial O", "symbol": "Sn_Hf–O_i", "charge": "+1", "space_group_of_the_host": "P2_1/c", "series": ["Local modes of an interstitial O paired with another defect, in monoclinic HfO₂", "Local modes of Sn_Hf–O_i in monoclinic HfO₂, by charge", "Local modes of Sn_Hf–O_i(+1) across hosts"], "method": "Every value is calculated by DFT, and not measured, in the plane-wave PAW program VASP 6.6.1, and is in the meta-GGA r²SCAN unless it's under another method's name. The cell has 96 sites, on the lattice of r²SCAN in our DFT code, with one mean-value k-point, a cutoff of 500 eV and the PAW files Hf_sv_GW, O_GW_new and Sn_d. Its charge has a uniform background, and its forces no correction for that. Each run began with a rough one in PBEsol, from neutral atoms, whose mismatch in charge can set off a BRMIX warning there. The form and spin that it starts from were the lowest at this charge in HSE06, in a search of many sites, shapes and spins in our DFT code, on an earlier build, in which this charge is stable for some Fermi levels. That leaves out states whose carrier spreads into the host's bands. Such a search misses a lower form in about 4% of cases. r²SCAN relaxed that start, and moved the light atom (O#1) by ±0.02 Å along three axes. The other force constants began as the perfect supercell's in r²SCAN, with guessed springs for new bonds. Those that a local mode needs were then calculated, by further moves along it, until at least 95% of it lay along calculated moves. That analysis is by our own code. To compare methods, the screened hybrid HSE06 and the GGAs PBEsol and RPBE were each set to relax the defect in that cell, and to move it there along the highest of those modes, up to three (only the highest of a degenerate set), allowing for a small change in their shape. All keep that one lattice. Each method's own would change its values. There is no dispersion term, spin–orbit coupling, temperature or zero-point expansion of the lattice.", "lab_check": "For modes of heavier atoms, r²SCAN passed a check against 45 measured lines in semiconductors, with none in an oxide. It found no mode for one. Its harmonic values of the rest were 2.0% off on average and 9% at worst, and its changes between defects in one host were 8% off, with the right sign in 269 of the 270 that were over 3%. HSE06 was about 2% off, and PBEsol and RPBE 3 to 4% too low. Over both H and heavier atoms, 45 isotope shifts were 4.6% off. Most of the measured lines were read in abstracts, reviews and tables, and no mode in a gap of the host's bands was among them.", "known_error": "In 95 defects in oxides, nitrides and other crystals with wide gaps, a cell of about twice this size changed local modes by 0.5% on average and 2.6% at most, but for one that relaxed otherwise. A 2×2×2 k-mesh changed those of about 120 defects by 0.2% on average and 3% at most. Harder PAW files at 950 eV changed 115 defects' modes by 0.5% on average and 7% at most. Moving every atom changed three defects' by at most 0.2%. A mode near a band's edge can count as local in one cell and not in another, and one can be missed if it's weakly localised, above all in a gap, or if it lies mostly on a displaced neighbour. Under 1,000 cm⁻¹ HSE06's values, which come from its forces, are now and then rough. ", "definitions": "A local mode here lies outside the perfect crystal's phonon bands (over 1% above their top, or in a gap and 2.5% clear of them), and has at least 30% of its kinetic energy on the light atoms and their neighbours. The defect's other atoms may have modes of their own, which are given apart, and only where they were calculated and lie over 2% above the bands. The point group is that of the atoms within about 3 Å of the defect, to 0.05 Å. Modes that it makes degenerate are given as one, at their mean, since the cell's shape and its k-points can split them, and can lower the point group too. Wavenumbers are harmonic unless they're called anharmonic, and are for each element's commonest isotope. Whether a mode shows in infrared absorption or Raman scattering isn't calculated. A light atom's force constants and own wavenumbers are with every other atom held, along its three principal axes, and aren't lines of a spectrum. Its quartiles are those of the wavenumbers among which its kinetic energy along that axis is shared once all atoms move. Inside the host's bands these are rough, since they rest mostly on the perfect crystal's force constants, and are no sharp lines. A small v is a vacancy.", "notes": ["In the search this charge was stable over less than 0.15 eV of Fermi levels in HSE06, so it may not occur in equilibrium."], "structure_in_r²SCAN": {"shape": "One O lies between the sites, with 1 O at 1.40 Å and 2 Hf at 2.15 to 2.53 Å. One Sn lies on a 7-fold site of Hf, with 7 O at 2.04 to 2.35 Å. Those two atoms are 2.85 Å apart.", "point_group": "C1", "atoms_Å": {"O#1": "0.000 0.000 0.000", "O#2": "0.291 1.278 -0.502", "Hf#3": "1.731 -0.288 -1.242", "Hf#4": "-1.654 -0.557 1.835", "Sn#5": "1.206 2.097 1.502", "O#6": "0.032 -1.462 -1.631"}, "largest_force_left_eV/Å": 0.005}, "electrons_in_r²SCAN": {"net_spin_μB": 1, "moments_in_the_atoms'_spheres_μB": {"O#1": 0.45, "O#2": 0.1, "O#6": 0.25}, "least_gap_within_one_spin_at_the_k_point_eV": 1.3, "energies_of_other_net_spins_above_it_unrelaxed_eV": {"3 μB": 4.42}}, "top_of_the_host's_phonon_bands_in_r²SCAN": "820 cm⁻¹, from the force constants of a perfect cell of 144 sites. Those lack the long-range field of the longest longitudinal optical waves, which may lie higher, or in a gap. Without that field a gap among the optical bands can also close, and a mode in it then isn't listed.", "local_modes": [{"r²SCAN_wavenumber_cm⁻¹": 923, "degeneracy": 1, "lies": "13% above the host's phonon bands", "motion": "It mainly stretches O#2–O#1.", "shares_of_its_kinetic_energy": {"O#2": 0.53, "O#1": 0.44}, "moves_for_a_longest_of_1": {"O#1": "-0.19 -0.83 0.34", "O#2": "-0.01 0.94 -0.33"}, "changes_of_bonds_with_those_moves": {"O#1–O#2": 1.89, "O#1–Hf#3": 0.24, "O#1–Hf#4": -0.55}, "isotopes_in_r²SCAN": [{"change": "¹⁸O in place of ¹⁶O at O#1", "wavenumber_cm⁻¹": 901, "shift_cm⁻¹": -22.5}, {"change": "¹⁸O in place of ¹⁶O at O#2", "wavenumber_cm⁻¹": 896, "shift_cm⁻¹": -27.2}], "by_method_cm⁻¹": {"r²SCAN": 923, "HSE06": 1065, "PBEsol": 919, "RPBE": 877}, "methods'_range_as_%_of_their_mean": 19.9}], "light_atoms_in_r²SCAN": [{"atom": "O#1", "neighbours_Å": {"O#2": 1.404, "Hf#3": 2.15, "Hf#4": 2.532}, "principal_axes": [{"axis": "0.25 0.90 -0.35", "force_constant_eV/Å²": 25.2, "own_wavenumber_cm⁻¹": 654, "quartiles_cm⁻¹": [200, 510, 920]}, {"axis": "0.77 -0.41 -0.49", "force_constant_eV/Å²": 14.9, "own_wavenumber_cm⁻¹": 504, "quartiles_cm⁻¹": [450, 530, 540]}, {"axis": "0.58 0.15 0.80", "force_constant_eV/Å²": 5.67, "own_wavenumber_cm⁻¹": 310, "quartiles_cm⁻¹": [200, 270, 380]}]}], "bonds_by_method_Å": {"O#1–O#2": {"r²SCAN": 1.404, "HSE06": 1.351, "PBEsol": 1.401, "RPBE": 1.425}}, "host_crystal": {"primitive_cell_Å": ["5.1136 0.0000 -0.0068", "0.0000 5.1816 0.0000", "-0.8647 0.0000 5.2237"], "supercell_matrices": {"96 sites": [[0, 0, -2], [2, 0, 1], [-1, -2, 0]]}}, "run_times": ["r²SCAN relaxation, force constants and local modes, in VASP, in the small cell (97 atoms): 2,067 s on 32 vCPUs (AMD EPYC).", "HSE06 relaxation and displacements, in VASP, in the small cell (97 atoms): 6,787 s on 32 vCPUs (AMD EPYC).", "PBEsol relaxation and displacements, in VASP, in the small cell (97 atoms): 784 s on 32 vCPUs (Intel Xeon).", "RPBE relaxation and displacements, in VASP, in the small cell (97 atoms): 1,134 s on 32 vCPUs (AMD EPYC).", "r²SCAN single point at another spin, in VASP, in the small cell (97 atoms): 208 s on 32 vCPUs (AMD EPYC)."]}